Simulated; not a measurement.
{"material": "I4/mmm TiAl₃(001) on P4₃2₁2 ZnP₂(001)", "family": "metals on semiconductors and insulators", "design": {"substrate": "ZnP2", "film": "TiAl3", "fit": 1}, "method": "One abrupt interface between two stoichiometric slabs in vacuum, at 0 K, with the film strained to the substrate. Indices are on the axes of each space group's standard setting. Each crystal was relaxed beforehand in r²SCAN+rVV10 in VASP. The learned potential PET-MAD ranked its faces and endings, and with D3 chose the arrangement, and but for magnetic metals and some other magnets set the film's thinning and inner displacements and each slab's far face, which DFT holds as they are. r²SCAN+rVV10 in our DFT code (PAW, 480 eV, dipole correction) relaxed up to 6 Å on each side of the interface, and the same atoms of each slab alone, for up to three pairs of endings. The values are those of the pair with the highest work of separation less the cost of its two cuts, which is the potential's less what the bare slabs gain in DFT. Band edges are those of the unstrained bulk crystals in HSE06, plus any spin–orbit shift from r²SCAN in VASP, lined up by the atoms' potentials in each slab's middle, and followed to the interface along any field there.", "check_against_measurements": {"summary": "The barriers were compared with published measurements on 249 pairs, whatever face was measured and with a pair's two barriers related by its measured gap, and were 0.45 eV off for electrons and 0.53 for holes (root mean square), with the largest misses on wide gaps. Their differences between two substrates under one metal beat predicting none, though for electrons only narrowly without the gaps of over 5 eV, but those between two metals on one substrate didn't: they were 0.44 eV off against 0.38, though 70% of those measured at 0.2 eV or more had the right sign. The works were compared with those of 62 pairs, mostly from liquid drops on ceramics or glass and then raised by 28% (the median by which the solid metals' calculated surface energies exceed their liquids' measured surface tensions), and were 0.76 J/m² too high on average, most of all on nitrides, SiC and diamond, and their differences were worse than predicting none (1.04 against 0.54 J/m²). The dipole is unchecked. Where two metals' barriers were calculated to differ by 0.65 eV or more, the measured difference was typically a third of that, so a ranking of metals is the calculation's, and may not hold in real contacts. The 25 electron barriers that were calculated at 0.6 eV or less, with 1.5 eV or more for holes, were 0.5 eV too low on average. About a fifth of the library was added after this comparison: most of its magnets, ordered alloys and semimetals, every crystal of over 24 atoms, and those with Pr, Nd or a noble gas. Eleven electron barriers with those metals, seven of them Cr's, were then 0.77 eV off, or 0.43 without Cr on BN, which was 2.2 eV too low. Three more were stopped unfinished.", "properties": {"electron barrier": {"bar": "missed, with an error in a change of substrate of 0.63 eV, against a bar of 0.40 and 1.31 for predicting no change", "least_change_taken_as_resolved": "0.65 eV"}, "hole barrier": {"bar": "missed, with an error in a change of substrate of 0.80 eV, against a bar of 0.40 and 1.71 for predicting no change", "least_change_taken_as_resolved": "0.8 eV"}}, "failed": {"a barrier's change between two metals on one substrate": "an error of 0.44 eV, against a bar of 0.40 and 0.38 for predicting no change", "work of separation": "an error in a change of 1.04 J/m², against a bar of 0.45 and 0.54 for predicting no change"}}, "known_limit": "Against measurements of liquid metals on crystals with a gap, this method's works of separation did worse than predicting no change. They are those of ideal, clean faces, and can be many times the measured ones, above all on diamond, SiC and nitrides.", "warnings": ["Nothing tests how far the two crystals would react in time, or whether this interface could be grown. Other faces, endings or oxygen contents can give very different values."], "substrate": {"formula": "ZnP2", "space_group": "P4_32_12", "lattice_lengths_A": [5.037, 5.037, 18.366], "face": "(001)", "cells_in_the_ending": 1, "outer_planes_before_relaxing": "ZnP, P₂ at 1.4 Å, ZnP at 2.7 Å", "on_the_relaxed_bare_face": "each element's outermost atom lies at a depth of 0.0 Å for P and 0.4 Å for Zn", "hse06_gap_eV": 2.12, "r2scan_rvv10_gap_without_spin_orbit_coupling_eV": 1.59, "spin_orbit_coupling_included": true, "bare_ionisation_energy_eV": 5.39, "bare_electron_affinity_eV": 3.26}, "film": {"formula": "TiAl3", "space_group": "I4/mmm", "lattice_lengths_A": [3.816, 3.816, 8.548], "face": "(001)", "cells_in_the_ending": 1, "outer_planes_before_relaxing": "TiAl, Al₂ at 2.1 Å", "on_the_relaxed_bare_face": "each element's outermost atom lies at a depth of 0.0 Å for Al and 0.1 Å for Ti", "note": "The lattice lengths are the unstrained crystal's, and the bare levels the strained film's.", "bare_work_function_eV": 4.4}, "fit": "9 cells of TiAl₃(001) on 5 of ZnP₂(001), with [010] along [120], in 126.8 Å² and 228 atoms; the film is strained by −1.6% and −1.6% in the plane and +0.6% along its normal", "values": {"electron_barrier_eV": 0.88, "hole_barrier_eV": 1.25, "work_of_separation_J_per_m2": 1.69, "shortest_distance_across_A": 2.39, "interface_dipole_eV": 0.26}, "standard_errors": {}, "definitions": {"electron_barrier_eV": "The substrate's conduction edge less the Fermi level.", "hole_barrier_eV": "The Fermi level less the substrate's valence edge.", "work_of_separation_J_per_m2": "The energy to part the interface into two relaxed slabs, with the film still strained.", "shortest_distance_across_A": "The shortest distance between an atom of the substrate and one of the film.", "interface_dipole_eV": "How far joining raises the film's levels against the substrate's, from where a common vacuum level puts them."}, "search": ["the learned potential PET-MAD, with D3's dispersion, relaxed 32 placings of 2 pairs of endings, and has a work of separation of 1.77 J/m² for this one", "ZnP₂ ends, before relaxing and in one cell of its face, in ZnP, P₂ at 1.4 Å, ZnP at 2.7 Å", "TiAl₃ ends, before relaxing and in one cell of its face, in TiAl, Al₂ at 2.1 Å"], "other_endings": ["in the same DFT with TiAl₃ ending in Al₂, TiAl at 2.1 Å, which ranks 0.60 J/m² behind: electron barrier 0.88 eV, hole barrier 1.25 eV, dipole +0.04 eV and work of separation 1.13 J/m², with a bare work function of 4.19 eV for TiAl₃ and Al–P nearest across (its joined cell's furthest atom, of Zn, moved 0.77 Å)"], "bonding": "shortest distance across 2.39 Å (Ti–P, the film's atom first); contacts within 1.17 times their covalent radii and 0.7 Å of both atoms' shortest: Ti–P 6.3 per nm² at 2.39–3.06 Å, Al–P 2.4 per nm² at 2.51–2.59 Å, Al–Zn 3.2 per nm² at 2.52–2.55 Å, Ti–Zn 7.1 per nm² at 2.54–3.01 Å", "structure": {"cell_A": [[5.037, 10.073, 0.0], [-10.073, 5.037, 0.0], [0.0, 0.0, 43.2]], "symbols": "Zn P P P P Zn Zn P P P P Zn Zn P P P P Zn Zn P P P P Zn Zn P P P P Zn Zn P P P P Zn Zn P P P P Zn Zn P P P P Zn Zn P P P P Zn Zn P P P P Zn Zn P P P P Zn Zn P P P P Zn Zn P P P P Zn Zn P P P P Zn Zn P P P P Zn Zn P P P P Zn Zn P P P P Zn Zn P P P P Zn Zn P P P P Zn Zn P P P P Zn Al Al Ti Al Al Al Ti Al Al Al Ti Al Al Al Ti Al Al Al Ti Al Al Al Ti Al Al Al Ti Al Al Al Ti Al Al Al Ti Al Al Al Ti Al Al Al Ti Al Al Al Ti Al Al Al Ti Al Al Al Ti Al Al Al Ti Al Al Al Ti Al Al Al Ti Al Al Al Ti Al Al Al Ti Al Al Al Ti Al Al Al Ti Al Al Al Ti Al Al Al Ti Al Al Al Ti Al Al Al Ti Al Al Al Ti Al Al Al Ti Al", "substrate_atoms": 120, "positions_from_the_learned_potential_A": [[-3.0, 9.44, 7.43], [-1.41, 6.05, 7.03], [-2.4, 7.43, 8.38], [-5.0, 5.07, 8.42], [-4.07, 6.63, 9.62], [-0.7, 8.3, 9.77], [-3.29, 5.72, 11.62], [-1.61, 9.07, 11.77], [-0.04, 9.98, 12.97], [-2.48, 7.46, 13.0], [-0.91, 6.56, 14.2], [-4.26, 8.24, 14.35], [-1.84, 5.81, 16.21], [-3.52, 9.16, 16.36], [-2.61, 7.6, 17.56], [-0.1, 10.03, 17.59], [-1.0, 8.46, 18.8], [-4.36, 6.77, 18.93], [-1.76, 9.3, 20.87], [-3.51, 6.0, 20.94], [-4.92, 4.81, 22.07], [-2.76, 7.6, 22.26], [-4.4, 8.43, 23.54], [-0.99, 6.72, 23.48], [-8.04, 4.4, 7.43], [-1.41, 11.08, 7.03], [-2.4, 12.47, 8.38], [-5.0, 10.11, 8.42], [-4.07, 11.66, 9.62], [-5.73, 3.27, 9.77], [-3.29, 10.75, 11.62], [-6.64, 4.04, 11.77], [-5.08, 4.94, 12.97], [-2.48, 12.5, 13.0], [-0.91, 11.59, 14.2], [-4.26, 13.27, 14.35], [-1.84, 10.85, 16.21], [-3.52, 14.2, 16.36], [-2.61, 12.63, 17.56], [-5.13, 5.0, 17.59], [-6.01, 3.4, 18.76], [-4.36, 11.8, 18.94], [-6.84, 4.27, 20.72], [-3.48, 10.93, 20.93], [-5.07, 10.1, 22.19], [-2.59, 12.59, 22.05], [-4.01, 13.52, 23.4], [-0.86, 11.96, 23.45], [2.03, 4.4, 7.43], [-6.44, 6.05, 7.03], [-7.44, 7.43, 8.38], [-10.04, 5.07, 8.42], [-9.1, 6.63, 9.62], [-5.73, 8.3, 9.77], [-8.33, 5.72, 11.62], [-6.64, 9.07, 11.77], [-5.08, 9.98, 12.97], [-7.51, 7.46, 13.0], [-5.95, 6.56, 14.2], [0.77, 3.2, 14.35], [-6.87, 5.81, 16.21], [1.52, 4.12, 16.36], [-7.65, 7.6, 17.56], [-5.13, 10.03, 17.59], [-6.01, 8.47, 18.77], [0.66, 1.73, 18.91], [-6.8, 9.44, 20.72], [-8.54, 5.95, 20.88], [-10.02, 5.09, 22.27], [-7.54, 7.58, 21.96], [1.11, 3.66, 23.18], [-6.27, 6.17, 23.36], [2.03, 9.44, 7.43], [-6.44, 11.08, 7.03], [2.63, 7.43, 8.38], [0.03, 5.07, 8.42], [0.97, 6.63, 9.62], [-5.73, 13.34, 9.77], [1.74, 5.72, 11.62], [3.43, 9.07, 11.77], [-5.08, 15.01, 12.97], [2.56, 7.46, 13.0], [-5.95, 11.59, 14.2], [0.77, 8.24, 14.35], [-6.87, 10.85, 16.21], [1.52, 9.16, 16.36], [2.42, 7.6, 17.56], [4.94, 10.03, 17.59], [4.04, 8.47, 18.83], [0.69, 6.81, 18.92], [3.3, 9.36, 20.93], [1.64, 6.13, 20.93], [0.05, 5.18, 22.01], [2.39, 7.67, 22.41], [0.69, 8.56, 23.45], [-5.8, 11.81, 23.55], [-3.0, 4.4, 7.43], [-1.41, 1.01, 7.03], [-2.4, 2.39, 8.38], [0.03, 10.11, 8.42], [0.97, 11.66, 9.62], [-0.7, 3.27, 9.77], [1.74, 10.75, 11.62], [-1.61, 4.04, 11.77], [-0.04, 4.94, 12.97], [-2.48, 2.42, 13.0], [-0.91, 1.52, 14.2], [-4.26, 3.2, 14.35], [3.2, 10.85, 16.21], [-3.52, 4.12, 16.36], [-2.61, 2.56, 17.56], [-0.1, 5.0, 17.59], [-0.99, 3.42, 18.76], [0.72, 11.8, 18.95], [-1.75, 4.43, 20.7], [1.69, 11.1, 20.97], [0.06, 10.25, 22.13], [-2.33, 2.66, 22.1], [-3.6, 3.69, 23.58], [-0.54, 2.01, 23.49], [-4.13, 6.26, 36.17], [-3.29, 3.74, 36.17], [-2.45, 5.41, 34.1], [-4.97, 4.58, 34.05], [-3.29, 3.74, 31.94], [-4.13, 6.26, 31.94], [-4.99, 4.59, 29.8], [-2.46, 5.4, 29.83], [-4.12, 6.27, 27.67], [-3.34, 3.75, 27.67], [-2.5, 13.75, 25.45], [-5.09, 4.72, 25.58], [-2.45, 9.62, 36.17], [-1.61, 7.09, 36.17], [-0.77, 8.77, 34.1], [-3.29, 7.93, 34.05], [-1.61, 7.1, 31.94], [-2.45, 9.61, 31.94], [-3.27, 7.93, 29.8], [-0.75, 8.77, 29.83], [-2.43, 9.58, 27.7], [-1.57, 7.06, 27.71], [-5.69, 7.32, 25.54], [-3.13, 7.89, 25.69], [-0.77, 12.97, 36.17], [0.07, 10.45, 36.17], [0.91, 12.13, 34.1], [-1.61, 11.29, 34.05], [0.07, 10.45, 31.94], [-0.77, 12.97, 31.94], [-1.62, 11.28, 29.81], [-4.14, 2.07, 29.82], [-0.81, 12.99, 27.66], [0.08, 10.47, 27.67], [-4.17, 10.31, 25.4], [-1.65, 11.22, 25.69], [-0.77, 4.58, 36.17], [0.07, 2.06, 36.17], [0.91, 3.74, 34.1], [-1.61, 2.9, 34.05], [0.07, 2.06, 31.94], [-0.77, 4.58, 31.94], [-1.61, 2.89, 29.82], [0.91, 3.72, 29.82], [-0.8, 4.52, 27.69], [0.09, 2.02, 27.69], [-4.24, 2.2, 25.53], [-1.65, 2.81, 25.66], [0.91, 7.94, 36.17], [1.75, 5.42, 36.17], [2.59, 7.09, 34.1], [0.07, 6.25, 34.05], [1.75, 5.42, 31.94], [0.91, 7.93, 31.94], [0.07, 6.24, 29.82], [2.58, 7.11, 29.82], [0.94, 7.96, 27.67], [1.73, 5.41, 27.69], [-2.5, 5.3, 25.45], [0.04, 6.15, 25.71], [2.58, 11.29, 36.17], [3.43, 8.77, 36.17], [4.27, 10.45, 34.1], [1.75, 9.61, 34.05], [3.43, 8.77, 31.94], [2.59, 11.29, 31.94], [1.75, 9.63, 29.81], [4.28, 10.45, 29.82], [-2.44, 1.24, 27.71], [3.43, 8.8, 27.67], [-0.62, 8.7, 25.53], [1.8, 9.78, 25.56], [-7.49, 7.94, 36.17], [-6.65, 5.42, 36.17], [-5.81, 7.09, 34.1], [-8.33, 6.25, 34.05], [-6.65, 5.42, 31.94], [-7.48, 7.93, 31.94], [-8.31, 6.25, 29.82], [-5.8, 7.11, 29.82], [-7.48, 7.96, 27.66], [-6.65, 5.45, 27.68], [4.36, 10.41, 25.56], [-8.2, 6.26, 25.53], [-5.81, 11.29, 36.17], [-4.97, 8.77, 36.17], [-4.13, 10.45, 34.1], [-6.65, 9.61, 34.05], [-4.97, 8.77, 31.94], [-5.81, 11.29, 31.94], [-6.66, 9.62, 29.81], [-4.14, 10.44, 29.82], [-5.85, 11.29, 27.67], [-4.96, 8.8, 27.66], [0.85, 3.64, 25.56], [-6.78, 9.73, 25.53], [-4.13, 14.65, 36.17], [-3.29, 12.13, 36.17], [-2.45, 13.81, 34.1], [-4.97, 12.97, 34.05], [-3.29, 12.13, 31.94], [-4.13, 14.65, 31.94], [-4.97, 12.96, 29.8], [-2.46, 13.8, 29.82], [-4.1, 14.63, 27.66], [-3.31, 12.09, 27.66], [2.5, 7.24, 25.47], [-4.98, 12.9, 25.67]], "relaxed_positions_A": [[-3.0, 9.44, 7.43], [-1.41, 6.05, 7.03], [-2.4, 7.43, 8.38], [-5.0, 5.07, 8.42], [-4.07, 6.63, 9.62], [-0.7, 8.3, 9.77], [-3.29, 5.72, 11.62], [-1.61, 9.07, 11.77], [-0.04, 9.98, 12.97], [-2.48, 7.46, 13.0], [-0.91, 6.56, 14.2], [-4.26, 8.24, 14.35], [-1.84, 5.81, 16.21], [-3.52, 9.16, 16.36], [-2.61, 7.6, 17.56], [-0.1, 10.03, 17.59], [-1.01, 8.47, 18.82], [-4.36, 6.78, 18.94], [-1.75, 9.32, 20.91], [-3.5, 6.01, 20.95], [-4.9, 4.81, 22.09], [-2.77, 7.61, 22.27], [-4.43, 8.38, 23.6], [-0.99, 6.75, 23.5], [-8.04, 4.4, 7.43], [-1.41, 11.08, 7.03], [-2.4, 12.47, 8.38], [-5.0, 10.11, 8.42], [-4.07, 11.66, 9.62], [-5.73, 3.27, 9.77], [-3.29, 10.75, 11.62], [-6.64, 4.04, 11.77], [-5.08, 4.94, 12.97], [-2.48, 12.5, 13.0], [-0.91, 11.59, 14.2], [-4.26, 13.27, 14.35], [-1.84, 10.85, 16.21], [-3.52, 14.2, 16.36], [-2.61, 12.63, 17.56], [-5.13, 5.0, 17.59], [-6.01, 3.4, 18.76], [-4.37, 11.81, 18.95], [-6.83, 4.3, 20.72], [-3.48, 10.94, 20.95], [-5.04, 10.11, 22.24], [-2.61, 12.63, 22.05], [-4.02, 13.57, 23.4], [-0.92, 12.04, 23.5], [2.03, 4.4, 7.43], [-6.44, 6.05, 7.03], [-7.44, 7.43, 8.38], [-10.04, 5.07, 8.42], [-9.1, 6.63, 9.62], [-5.73, 8.3, 9.77], [-8.33, 5.72, 11.62], [-6.64, 9.07, 11.77], [-5.08, 9.98, 12.97], [-7.51, 7.46, 13.0], [-5.95, 6.56, 14.2], [0.77, 3.2, 14.35], [-6.87, 5.81, 16.21], [1.52, 4.12, 16.36], [-7.65, 7.6, 17.56], [-5.13, 10.03, 17.59], [-6.02, 8.47, 18.78], [0.66, 1.75, 18.9], [-6.78, 9.45, 20.75], [-8.52, 6.0, 20.87], [-10.0, 5.13, 22.25], [-7.54, 7.6, 21.99], [1.12, 3.69, 23.2], [-6.22, 6.2, 23.37], [2.03, 9.44, 7.43], [-6.44, 11.08, 7.03], [2.63, 7.43, 8.38], [0.03, 5.07, 8.42], [0.97, 6.63, 9.62], [-5.73, 13.34, 9.77], [1.74, 5.72, 11.62], [3.43, 9.07, 11.77], [-5.08, 15.01, 12.97], [2.56, 7.46, 13.0], [-5.95, 11.59, 14.2], [0.77, 8.24, 14.35], [-6.87, 10.85, 16.21], [1.52, 9.16, 16.36], [2.42, 7.6, 17.56], [4.94, 10.03, 17.59], [4.02, 8.48, 18.84], [0.68, 6.81, 18.92], [3.3, 9.38, 20.94], [1.66, 6.15, 20.92], [0.07, 5.21, 22.02], [2.4, 7.67, 22.39], [0.72, 8.59, 23.51], [-5.83, 11.82, 23.56], [-3.0, 4.4, 7.43], [-1.41, 1.01, 7.03], [-2.4, 2.39, 8.38], [0.03, 10.11, 8.42], [0.97, 11.66, 9.62], [-0.7, 3.27, 9.77], [1.74, 10.75, 11.62], [-1.61, 4.04, 11.77], [-0.04, 4.94, 12.97], [-2.48, 2.42, 13.0], [-0.91, 1.52, 14.2], [-4.26, 3.2, 14.35], [3.2, 10.85, 16.21], [-3.52, 4.12, 16.36], [-2.61, 2.56, 17.56], [-0.1, 5.0, 17.59], [-1.0, 3.43, 18.77], [0.72, 11.8, 18.96], [-1.74, 4.43, 20.72], [1.67, 11.15, 21.02], [0.06, 10.29, 22.21], [-2.31, 2.67, 22.15], [-3.54, 3.74, 23.64], [-0.51, 1.99, 23.54], [-4.14, 6.24, 36.24], [-3.3, 3.72, 36.24], [-2.46, 5.39, 34.17], [-4.97, 4.55, 34.12], [-3.29, 3.72, 32.01], [-4.13, 6.23, 32.01], [-4.99, 4.56, 29.85], [-2.46, 5.39, 29.86], [-4.12, 6.25, 27.72], [-3.34, 3.73, 27.7], [-2.49, 13.71, 25.44], [-5.1, 4.7, 25.61], [-2.46, 9.59, 36.24], [-1.62, 7.07, 36.24], [-0.78, 8.75, 34.17], [-3.3, 7.91, 34.12], [-1.61, 7.07, 32.01], [-2.45, 9.59, 32.01], [-3.28, 7.92, 29.86], [-0.76, 8.75, 29.88], [-2.43, 9.56, 27.75], [-1.56, 7.04, 27.75], [-5.69, 7.27, 25.61], [-3.14, 7.9, 25.7], [-0.78, 12.95, 36.24], [0.06, 10.43, 36.24], [0.9, 12.11, 34.17], [-1.62, 11.27, 34.12], [0.06, 10.43, 32.01], [-0.77, 12.95, 32.01], [-1.62, 11.27, 29.87], [-4.14, 2.05, 29.86], [-0.83, 12.96, 27.7], [0.08, 10.44, 27.71], [-4.18, 10.32, 25.41], [-1.66, 11.17, 25.74], [-0.78, 4.56, 36.24], [0.06, 2.04, 36.24], [0.9, 3.72, 34.17], [-1.62, 2.88, 34.12], [0.06, 2.04, 32.01], [-0.77, 4.56, 32.01], [-1.62, 2.88, 29.86], [0.91, 3.7, 29.86], [-0.8, 4.51, 27.73], [0.1, 1.99, 27.73], [-4.25, 2.16, 25.51], [-1.67, 2.79, 25.67], [0.9, 7.92, 36.24], [1.74, 5.39, 36.24], [2.58, 7.07, 34.17], [0.06, 6.23, 34.12], [1.74, 5.4, 32.01], [0.9, 7.91, 32.01], [0.06, 6.22, 29.88], [2.57, 7.09, 29.86], [0.94, 7.93, 27.71], [1.72, 5.39, 27.74], [-2.52, 5.33, 25.46], [0.05, 6.11, 25.71], [2.58, 11.27, 36.24], [3.42, 8.75, 36.24], [4.26, 10.43, 34.17], [1.74, 9.59, 34.12], [3.42, 8.75, 32.01], [2.58, 11.27, 32.01], [1.75, 9.61, 29.87], [4.28, 10.43, 29.87], [-2.45, 1.23, 27.74], [3.43, 8.79, 27.71], [-0.65, 8.66, 25.58], [1.8, 9.73, 25.56], [-7.49, 7.92, 36.24], [-6.65, 5.39, 36.24], [-5.81, 7.07, 34.17], [-8.33, 6.23, 34.12], [-6.65, 5.4, 32.01], [-7.49, 7.91, 32.01], [-8.31, 6.23, 29.87], [-5.81, 7.09, 29.86], [-7.48, 7.93, 27.7], [-6.66, 5.42, 27.73], [4.34, 10.41, 25.61], [-8.19, 6.24, 25.52], [-5.82, 11.27, 36.24], [-4.97, 8.75, 36.24], [-4.13, 10.43, 34.17], [-6.65, 9.59, 34.12], [-4.97, 8.75, 32.01], [-5.81, 11.27, 32.01], [-6.66, 9.6, 29.86], [-4.14, 10.43, 29.86], [-5.86, 11.27, 27.7], [-4.96, 8.78, 27.71], [0.85, 3.61, 25.58], [-6.78, 9.69, 25.51], [-4.14, 14.63, 36.24], [-3.3, 12.11, 36.24], [-2.46, 13.79, 34.17], [-4.97, 12.95, 34.12], [-3.29, 12.11, 32.01], [-4.13, 14.63, 32.01], [-4.97, 12.94, 29.85], [-2.46, 13.78, 29.86], [-4.1, 14.61, 27.69], [-3.32, 12.06, 27.7], [2.52, 7.18, 25.55], [-5.0, 12.9, 25.69]], "largest_force_eV_per_A": 0.018}, "run_times": ["structure search with the learned potential PET-MAD and D3 (228 atoms): 432 s on 16 vCPUs (AMD EPYC).", "r²SCAN+rVV10 potentials and edges of a bulk crystal in our DFT code (24 atoms): 7 s on 16 vCPUs (AMD EPYC).", "HSE06 band edges of a bulk crystal in our DFT code (24 atoms): 18 s on 60 vCPUs (AMD EPYC).", "r²SCAN+rVV10 relaxation of a slab in our DFT code, 5 runs (108 to 228 atoms): 80 to 757 s each on 16 vCPUs (AMD EPYC, Intel Xeon).", "r²SCAN+rVV10 single point of a slab in our DFT code, 2 runs (228 atoms): 368 to 380 s each on 60 vCPUs (Intel Xeon).", "r²SCAN+rVV10 single point of a slab in our DFT code, 3 runs (108 to 120 atoms): 61 to 206 s each on 16 vCPUs (Intel Xeon)."]}